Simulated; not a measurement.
{"formula": "FrHCl6", "space_group": "C2/m", "property": "orbital make-up of the electronic states", "method": {"name": "r²SCAN+rVV10, with Löwdin's projections of the states", "program": "our DFT code", "known_error": "In our tests on 61 crystals, our DFT code and VASP agreed within 0.05 eV on a centre and 1 point on a share nine times in ten, but another choice of orbitals often changes a share by 10 to 60% of itself, and typically moves a centre by 0.1 eV, or by 0.3 for an early metal's d and 0.7 for a metal's p."}, "notes": ["Our DFT code projects the states on free atoms' orbitals, made orthogonal by Löwdin's method, and our own script averages over energy, so counts and shares are approximate.", "A shell's centre is the mean energy of the middle 80% of its filled states, over all its element's atoms, and its marks are the means around their 10% and 90% points. Its count includes its share of the bonds, so a formally empty shell has one too.", "Energies are from the valence-band top, and states are counted down to −12 eV, or −17 for Cl 3p. A shell may have gaps between its marks, so its centre is a mean and needn't be a level. Weight in a distant band can pull a mark far out, and the centre too.", "The shares of the highest filled and the lowest empty state are means over any states that are degenerate with them. Those within 0.3 eV can differ, since a flatter band nearby can outweigh that state.", "The rest of the states lies in shells that aren't named, such as most elements' outer s, or in no orbital, as between the atoms. Most metals' empty p shells aren't projected on, so their neighbours' counts and shares take in part of that weight.", "The values leave out spin–orbit coupling.", "The remaining notes are on the crystal's structure and ground state.", "Nearly all the compounds of Fr from which the hull is built are copies of like elements' compounds, so a missing competing phase is likelier than usual.", "The gap of a halide in r²SCAN+rVV10 is typically 25 to 35% too narrow, by our tests."], "structure": {"cell": {"a": 8.732, "b": 6.477, "c": 7.975, "beta": 94.79}, "sites": [["Fr", "2a", 0, 0, 0], ["H", "2b", 0, 0.5, 0], ["Cl", "4i", 0.1619, 0, 0.4404], ["Cl", "4i", 0.3582, 0, 0.3178], ["Cl", "4i", 0.3758, 0, 0.8487]], "relaxed_in": "r²SCAN+rVV10", "starting_structure": "a guess, made by putting other elements into another crystal's structure, with its cell estimated from like compounds, by learned potentials and a fit to DFT's volumes"}, "values": {"filled_shells": {"H 1s": {"electrons_per_atom": 0.5, "centre_eV": -4.98, "lower_mark_eV": -5.4, "upper_mark_eV": -4.4}, "Cl 3p": {"electrons_per_atom": 5.2, "centre_eV": -1.89, "lower_mark_eV": -5.1, "upper_mark_eV": -0.2}}, "shares_within_0.3_eV_of_the_valence_band_top_percent": {"Cl 3p": 99, "the rest": 1}, "shares_within_0.3_eV_of_the_conduction_band_bottom_percent": {"Cl 3p": 90, "the rest": 10}, "shares_of_the_highest_filled_state_percent": {"Cl 3p": 99, "the rest": 1}, "shares_of_the_lowest_empty_state_percent": {"Cl 3p": 89, "the rest": 11}}, "ground_state": {"method": "r²SCAN+rVV10", "program": "our DFT code", "energy_above_hull_meV_per_atom": 27, "magnetic_order": "none"}, "notes_on_the_results": {"notes": ["The remaining notes are on the crystal's structure and ground state.", "The crystal's relaxation began in space group P-1 with 8 atoms in the primitive cell, and ended within 0.03 Å of the higher symmetry of space group C2/m."]}, "run_times": {"this_property": ["Our DFT code, r²SCAN+rVV10 single point with density of states (8 atoms, 100 k-points, 847-point k-mesh for the density of states): 22 s on 16 vCPUs (Intel Xeon)."]}}